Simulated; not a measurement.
{"formula": "Ba3Pd4Zn2", "space_group": "C2/m", "property": "plasma frequency and Fermi velocity", "method": {"name": "r²SCAN", "program": "The DFT code and BoltzTraP2 26.3.1", "known_error": "In our tests on 28 metals, its plasma frequencies missed the measured ones by 13% in the median and were mostly too high, most of all in the magnets Fe and FeSn, at 1.7 and 2.6 times the measured."}, "notes": ["BoltzTraP2 interpolated the bands from 1990 irreducible k-points. The sums over the Fermi surface are at 300 K, without spin–orbit coupling. The plasma frequency is Drude's, unscreened. All electrons are taken to have one mean free path λ, which isn't calculated. Correlations that make electrons heavier are left out."], "structure": {"cell": {"a": 11.38, "b": 4.474, "c": 9.069, "beta": 101.02}, "sites": [["Ba", "2a", 0, 0, 0], ["Ba", "4i", 0.3797, 0, 0.616], ["Pd", "4i", 0.0932, 0, 0.6468], ["Pd", "4i", 0.2624, 0, 0.912], ["Zn", "4i", 0.3191, 0, 0.2069]], "relaxed_in": "r²SCAN", "starting_structure": "a guess, made by putting other elements into another crystal's structure, and relaxing or resizing it with learned potentials"}, "values": {"plasma_frequency_eV": 3.42, "rms_fermi_velocity_1e5_m_per_s": 4.74, "resistivity_times_mean_free_path_1e-16_ohm_m2": 21.4, "lowest_plasma_frequency_eV": 2.45, "highest_plasma_frequency_eV": 4.17, "resistivity_times_mean_free_path_along_best_axis_1e-16_ohm_m2": 15.9, "resistivity_times_mean_free_path_along_worst_axis_1e-16_ohm_m2": 34.9}, "ground_state": {"method": "r²SCAN", "program": "dft", "energy_above_hull_meV_per_atom": 27, "magnetic_order": "none"}, "notes_on_the_results": {"notes": ["The plasma frequency is 4.17 eV along b, 3.42 at 16° from [101] and 2.45 at 3° from [10−1], with a root mean square of 3.42. On their own k-mesh, these sums have 0.50 states per eV and atom at the Fermi level.", "The resistivity times λ is 15.9 × 10⁻¹⁶ Ω m² along b, 20.5 at 14° from [101] and 34.9 along [10−1], with a harmonic mean of 21.4."]}, "run_times": {"this_property": ["r²SCAN single point with band energies, 8 runs (9 atoms, 200 k-points): from 14 s (bands at 264 k-points) to 43 s (bands at 770 k-points) on 16 vCPUs, summing to 3.5 min.", "BoltzTraP2, band interpolation and Boltzmann transport, 4 runs (9 atoms, 5 bands): from 3 s (112 irreducible k-points) to 18 s (1,990 irreducible k-points) on 4 vCPUs (AMD EPYC), summing to 31 s.", "Together these used 58 vCPU-minutes."]}}